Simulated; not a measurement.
{"property": "segregation of a dopant, solute or vacancy to a planar fault", "host": "InAs", "host_structure": "zinc-blende", "fault": "intrinsic stacking fault on (1 1 1)", "guest": "Sc on a site of In, neutral", "series": ["Guests on sites of In at the intrinsic stacking fault on (1 1 1) in zinc-blende InAs"], "definition": "A segregation energy is that of the cell with the guest at a site, less that with it at the reference, 13.7 Å from the fault's middle. A negative one means that the fault binds the guest. The record is for this charge alone, which needn't be the stable one.", "method": "r²SCAN in VASP 6.6.1, with plane waves and PAW, in a fixed periodic cell of 192 sites, in which the faults lie 28 Å apart and the guest 15.0 Å from its images. The learned potential PET-MAD, which knows no charge, relaxed 20 starts, with the guest or its neighbours pushed off each site. r²SCAN relaxed every atom, from each ideal site, shaken and without symmetry. It took the PAW files As, In and Sc_sv, and our own optimiser moved the atoms. Any Bader charges are critic2's, on VASP's grid, and any moments are within the PAW spheres. The plane waves had a cutoff of 350 eV, with Gaussian smearing of 0.01 eV, and energies are taken to zero width. The k-mesh was 2×2×1, shifted off Γ. Each final structure was run with and without spin, unless it had closed shells and a gap of over 0.4 eV, and the lower state kept. HSE06 and PBEsol repeated the main sites as single points on r²SCAN's structures, at 350 and 350 eV. The structures were scaled by 0.999 for PBEsol, which brings the pure host to that functional's own volume. HSE06 began from r²SCAN's spin, at the one k-point (¼, ¼, ¼) and with a coarser grid for the orbitals, and its energies add r²SCAN's change from those to its own mesh and grid. There is no spin–orbit coupling, and no vibration or temperature. Neighbours are listed out to 3.24 Å, or to 1.22 times the nearest one's distance if that is more. The clean fault's and the perfect crystal's values are from smaller cells, with their own meshes and cutoffs.", "known_errors": "No segregation energy has been checked against a measurement. Wider or longer cells moved ten guests' energies by 0.003 eV (3%) on average, and at most by 0.019. A search with about three times the starts, and harder shakes, changed one of 32 cases drawn at random by over 0.01 eV: an interstitial H, by 0.08. None of those guests had a lone pair. Any checks and tests that are quoted were made in another program, our DFT code, on like cells. On 33 cases in semiconductors, the two programs' segregation energies differed on average by 0.005 eV (2%) in r²SCAN and 0.004 (2%) in HSE06, and at most by 0.04 of 1.5 eV.", "segregation_energy_on_the_site_nearest_the_fault's_middle_eV": {"r2SCAN": -0.068, "HSE06": -0.064, "PBEsol": -0.078}, "agreement": "The methods agree on the sign. They span 0.014, or 20% of their mean size.", "sites": [{"height_ang": 0.44, "segregation_energy_eV": {"r2SCAN": -0.068, "HSE06": -0.064, "PBEsol": -0.078}, "r2SCAN": {"without_the_guest": {"stacking": "hexagonal", "neighbours_ang": "3 As at 2.656, 1 As at 2.662"}, "neighbours_ang": "4 As at 2.639", "move_off_the_site_ang": 0.02, "bader_charge_e": 1.7, "gap_on_a_mesh_that_misses_the_band_edges_eV": 1.29}}, {"height_ang": -3.11, "segregation_energy_eV": {"r2SCAN": -0.048, "HSE06": -0.045, "PBEsol": -0.057}, "r2SCAN": {"without_the_guest": {"stacking": "hexagonal", "neighbours_ang": "3 As at 2.656, 1 As at 2.663"}, "neighbours_ang": "1 As at 2.632, 3 As at 2.639", "move_off_the_site_ang": 0.01, "bader_charge_e": 1.7, "gap_on_a_mesh_that_misses_the_band_edges_eV": 1.28}}, {"height_ang": 3.99, "segregation_energy_eV": {"r2SCAN": -0.028}, "r2SCAN": {"without_the_guest": {"stacking": "cubic", "neighbours_ang": "4 As at 2.654"}, "neighbours_ang": "3 As at 2.637, 1 As at 2.646", "move_off_the_site_ang": 0.04, "bader_charge_e": 1.7, "gap_on_a_mesh_that_misses_the_band_edges_eV": 1.28}}, {"height_ang": 11.07, "segregation_energy_eV": {"r2SCAN": 0.0}, "r2SCAN": {"without_the_guest": {"stacking": "cubic", "neighbours_ang": "4 As at 2.654"}, "neighbours_ang": "4 As at 2.637", "move_off_the_site_ang": 0.0, "bader_charge_e": 1.7, "gap_on_a_mesh_that_misses_the_band_edges_eV": 1.26}}, {"height_ang": -13.73, "role": "the reference", "stands_at_eV": 0.0, "r2SCAN": {"without_the_guest": {"stacking": "cubic", "neighbours_ang": "4 As at 2.654"}, "neighbours_ang": "4 As at 2.637", "move_off_the_site_ang": 0.0, "bader_charge_e": 1.7, "gap_on_a_mesh_that_misses_the_band_edges_eV": 1.27}}], "change_in_the_fault's_energy_for_each_percent_of_those_sites_mJ_per_m2": {"about": "It's an estimate for dilute guests spread at random, with no segregation. One part sums the energies on the 3 atomic planes of In nearest the fault, and is uncertain by about 0.1, from the reference alone. The other is from the fault's own stress, as each per cent changes the lattice by −0.004%, taken as alike along all axes.", "r2SCAN": -1.4, "its_parts": {"from_the_sites": -1.4, "from_the_lattice": 0.0}}, "relaxation_volume_at_the_reference_from_the_cell's_pressure_r2SCAN_ang3": -0.6, "clean_fault_r2SCAN": {"energy_mJ_per_m2": 27.8, "expansion_along_the_normal_ang": 0.015, "volume_for_each_site_ang3": 28.82}, "perfect_crystal_r2SCAN": {"space_group": "F-43m (216)", "unstrained_cell_to_which_the_indices_refer": {"a_ang": 6.131, "b_ang": 6.131, "c_ang": 6.131, "alpha": 90.0, "beta": 90.0, "gamma": 90.0}, "bulk_modulus_at_fixed_shape_and_sites_GPa": 59, "unstrained_gap_on_its_own_denser_mesh_eV": 0.04}, "structures_r2SCAN": {"about": "The atoms are those nearest the guest, in Å from it, with z along the fault's normal.", "cell_ang": [[13.006, -7.509, 0.0], [0.0, 15.018, 0.0], [0.0, 0.0, 28.333]], "at_a_height_of_0.44_ang": ["Sc 0.000 0.000 0.000", "As 2.161 -1.247 -0.859", "As -2.162 -1.248 -0.857", "As 0.000 2.495 -0.859", "As -0.002 -0.001 2.642", "In -2.178 -1.258 -3.519", "In 0.001 2.516 -3.520", "In 2.180 -1.258 -3.519", "In 2.179 -3.755 0.019", "In -2.163 3.764 0.019", "In 2.163 3.764 0.019", "In 4.342 -0.010 0.019", "In -2.179 -3.757 0.019", "In -4.343 -0.009 0.019", "In 0.000 2.492 3.570", "In 2.158 -1.245 3.570", "In -2.160 -1.246 3.571", "As 0.001 -0.001 -4.400"], "at_the_reference": ["Sc 0.000 0.000 0.000", "As 2.153 1.243 -0.876", "As -0.001 -2.486 -0.877", "As -2.154 1.243 -0.876", "As -0.001 0.000 2.638", "In 2.176 1.256 -3.533", "In 0.000 -2.512 -3.533", "In -2.177 1.257 -3.534", "In 2.175 3.752 -0.004", "In 4.337 0.008 -0.004", "In -2.162 -3.760 -0.004", "In 2.161 -3.761 -0.004", "In -4.337 0.008 -0.004", "In -2.162 -1.248 3.548", "In 2.161 -1.248 3.548", "In -0.001 2.496 3.548", "In -2.177 3.752 -0.004"]}, "run_times": ["r²SCAN relaxation of the perfect crystal, in VASP (2 atoms): 139 s on 16 vCPUs (AMD EPYC).", "r²SCAN relaxation of a fault, with single points of it and of the perfect crystal, in VASP (16 atoms): 176 s on 32 vCPUs (AMD EPYC).", "a search of a guest's sites and forms on the learned potential PET-MAD (192 atoms): 111 s on 16 vCPUs (AMD EPYC).", "r²SCAN runs of the wide cell without a guest, in VASP, 2 runs (192 atoms): 714 to 2,440 s each on 32 vCPUs (AMD EPYC).", "r²SCAN relaxation and single point of a guest at one site, in VASP, 5 runs (192 atoms): 1,241 to 2,480 s each on 32 vCPUs (AMD EPYC, Intel Xeon).", "HSE06 single points on r²SCAN's structures, in VASP, 3 runs (192 atoms): 3,678 to 4,836 s each on 32 vCPUs (AMD EPYC).", "PBEsol search for the perfect crystal's volume, in VASP (2 atoms): 15 s on 16 vCPUs (AMD EPYC).", "PBEsol single points on r²SCAN's structures, in VASP, 3 runs (192 atoms): 322 to 428 s each on 32 vCPUs (AMD EPYC)."]}